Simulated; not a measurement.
{"formula": "Ba7Rh(BO3)6", "space_group": "R-3", "property": "orbital make-up of the electronic states", "method": {"name": "r²SCAN, with Löwdin's projections of the states", "program": "our DFT code", "known_error": "In our tests on 61 crystals, our DFT code and VASP agreed within 0.05 eV on a centre and 1 point on a share nine times in ten, but another choice of orbitals often changes a share by 10 to 60% of itself, and typically moves a centre by 0.1 eV, or by 0.3 for an early metal's d and 0.7 for a metal's p."}, "notes": ["Our DFT code projects the states on free atoms' orbitals, made orthogonal by Löwdin's method, and our own script averages over energy, so counts and shares are approximate.", "A shell's centre is the mean energy of the middle 80% of its filled states, over all its element's atoms, and its marks are the means around their 10% and 90% points. Its count includes its share of the bonds, so a formally empty shell has one too.", "What a shell has below the lowest energy that is counted, as in the 2s bands of N, O and F, is left out, so its count can be short.", "Energies are from the valence-band top, and states are counted down to −12 eV, or −17 for Ba 5p. A shell may have gaps between its marks, so its centre is a mean and needn't be a level. Weight in a distant band can pull a mark far out, and the centre too.", "The shares of the highest filled and the lowest empty state are means over any states that are degenerate with them. Those within 0.3 eV can differ, since a flatter band nearby can outweigh that state.", "The rest of the states lies in shells that aren't named, such as most elements' outer s, or in no orbital, as between the atoms. Most metals' empty p shells aren't projected on, so their neighbours' counts and shares take in part of that weight.", "The empty d shell of Ba is projected on for the shares, and not for the counts.", "The d shell of Ba is wide enough to take in part of the neighbours' states, so its weight in the filled states can be too high.", "These states are calculated without spin–orbit coupling, which would split Ba 5p.", "The remaining notes are on the crystal's structure and ground state.", "r²SCAN can choose the wrong magnetic order, or give one to a crystal that really has none."], "caution": "The crystal's structure or ground state is in some doubt; see the notes after the results.", "values": {"filled_shells": {"Ba 5p": {"electrons_per_atom": 5.9, "centre_eV": -10.73, "lower_mark_eV": -11.0, "upper_mark_eV": -9.3}, "Rh 4d": {"electrons_per_atom": 7.0, "centre_eV": -2.8, "lower_mark_eV": -6.7, "upper_mark_eV": -0.2}, "B 2p": {"electrons_per_atom": 1.1, "centre_eV": -4.19, "lower_mark_eV": -6.6, "upper_mark_eV": -2.8}, "O 2p": {"electrons_per_atom": 5.1, "centre_eV": -2.67, "lower_mark_eV": -5.7, "upper_mark_eV": -0.7}}, "shares_within_0.3_eV_of_the_valence_band_top_percent": {"O 2p": 54, "Rh 4d": 40, "Ba 5d": 3, "the rest": 3}, "shares_within_0.3_eV_of_the_conduction_band_bottom_percent": {"Rh 4d": 56, "O 2p": 38, "Ba 5d": 3, "B 2p": 1, "the rest": 2}, "shares_of_the_highest_filled_state_percent": {"O 2p": 50, "Rh 4d": 45, "Ba 5d": 3, "the rest": 2}, "shares_of_the_lowest_empty_state_percent": {"Rh 4d": 57, "O 2p": 37, "Ba 5d": 3, "B 2p": 1, "the rest": 2}, "other_spins_edge_below_the_valence_band_top_eV": 0.16, "other_spins_edge_above_the_conduction_band_bottom_eV": 2.08, "top_and_bottom_have_opposite_spins": false}, "structure": {"cell": {"a": 13.04, "c": 9.56}, "sites": [["Ba", "3a", 0, 0, 0], ["Ba", "18f", 0.0374, 0.4688, 0.2999], ["Rh", "3b", 0, 0, 0.5], ["B", "18f", 0.0575, 0.1885, 0.2538], ["O", "18f", 0.0086, 0.2535, 0.2058], ["O", "18f", 0.0313, 0.1474, 0.3937], ["O", "18f", 0.035, 0.8653, 0.1772]], "relaxed_in": "r²SCAN", "starting_structure": "a guess, made by putting other elements into another crystal's structure, and relaxing or resizing it with learned potentials"}, "ground_state": {"method": "r²SCAN", "program": "our DFT code", "energy_above_hull_meV_per_atom": 0, "magnetic_order": "ferromagnetic", "kind_of_order_is_decided_in_this_method": false}, "notes_on_the_results": {"notes": ["The highest energy at which Ba 5p holds most of the states is −10.20 eV, and the next band begins 2.90 eV above that.", "The remaining notes are on the crystal's structure and ground state.", "The magnetic order is undecided, since the lowest states are too close to rank with confidence. The spins lie 8.1 Å or more apart and hardly couple, so they would be paramagnetic at all but the lowest temperatures.", "A distortion to a lower symmetry strains the crystal by up to 0.7% and shifts atoms by up to 0.05 Å, which is averaged out in the structure that is given.", "Without a U, the gap in r²SCAN of a compound with moments on an open d shell can be several times too narrow.", "The ground state leaves out spin–orbit coupling, which is strong on Rh, and can change or remove the moments, and with them the order and any gap."]}, "run_times": {"this_property": ["Our DFT code, r²SCAN single point with density of states, 2 runs (32 atoms, 4×4×4 k-mesh, 8×8×8 k-mesh for the density of states, spin-polarised): 9.7 min each on 16 vCPUs (AMD EPYC).", "Of these, the runs added for the analysis of the shells (methods run: r²SCAN) used 2.6 vCPU-hours.", "Of these, the runs added for the analysis of the band edges (methods run: r²SCAN) used 2.6 vCPU-hours.", "A calculation may also rest on runs that weren't added for it."]}}